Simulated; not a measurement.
{"material": "P6/mmm NbAu₂(10-10) on Pnma GdAlO₃(110)", "family": "metals on semiconductors and insulators", "design": {"substrate": "GdAlO3", "film": "NbAu2", "fit": 1}, "method": "One abrupt interface between two stoichiometric slabs in vacuum, at 0 K, with the film strained to the substrate. Indices are on the axes of each space group's standard setting. Each crystal was relaxed beforehand in r²SCAN+rVV10 in VASP. The learned potential PET-MAD ranked its faces and endings, and with D3 chose the arrangement, and but for magnetic metals and some other magnets set the film's thinning and inner displacements and each slab's far face, which DFT holds as they are. r²SCAN+rVV10 in our DFT code (PAW, 480 eV, dipole correction) relaxed up to 6 Å on each side of the interface, and the same atoms of each slab alone, for up to three pairs of endings. The values are those of the pair with the highest work of separation less the cost of its two cuts, which is the potential's less what the bare slabs gain in DFT. Band edges are those of the unstrained bulk crystals in HSE06, plus any spin–orbit shift from r²SCAN in VASP, lined up by the atoms' potentials in each slab's middle, and followed to the interface along any field there.", "check_against_measurements": {"summary": "The barriers were compared with published measurements on 249 pairs, whatever face was measured and with a pair's two barriers related by its measured gap, and were 0.45 eV off for electrons and 0.53 for holes (root mean square), with the largest misses on wide gaps. Their differences between two substrates under one metal beat predicting none, though for electrons only narrowly without the gaps of over 5 eV, but those between two metals on one substrate didn't: they were 0.44 eV off against 0.38, though 70% of those measured at 0.2 eV or more had the right sign. The works were compared with those of 62 pairs, mostly from liquid drops on ceramics or glass and then raised by 28% (the median by which the solid metals' calculated surface energies exceed their liquids' measured surface tensions), and were 0.76 J/m² too high on average, most of all on nitrides, SiC and diamond, and their differences were worse than predicting none (1.04 against 0.54 J/m²). The dipole is unchecked. Where two metals' barriers were calculated to differ by 0.65 eV or more, the measured difference was typically a third of that, so a ranking of metals is the calculation's, and may not hold in real contacts. The 25 electron barriers that were calculated at 0.6 eV or less, with 1.5 eV or more for holes, were 0.5 eV too low on average. About a fifth of the library was added after this comparison: most of its magnets, ordered alloys and semimetals, every crystal of over 24 atoms, and those with Pr, Nd or a noble gas. Eleven electron barriers with those metals, seven of them Cr's, were then 0.77 eV off, or 0.43 without Cr on BN, which was 2.2 eV too low. Three more were stopped unfinished.", "properties": {"electron barrier": {"bar": "missed, with an error in a change of substrate of 0.63 eV, against a bar of 0.40 and 1.31 for predicting no change", "least_change_taken_as_resolved": "0.65 eV"}, "hole barrier": {"bar": "missed, with an error in a change of substrate of 0.80 eV, against a bar of 0.40 and 1.71 for predicting no change", "least_change_taken_as_resolved": "0.8 eV"}}, "failed": {"a barrier's change between two metals on one substrate": "an error of 0.44 eV, against a bar of 0.40 and 0.38 for predicting no change", "work of separation": "an error in a change of 1.04 J/m², against a bar of 0.45 and 0.54 for predicting no change"}}, "known_limit": "Against measurements of liquid metals on crystals with a gap, this method's works of separation did worse than predicting no change. They are those of ideal, clean faces, and can be many times the measured ones, above all on diamond, SiC and nitrides. Where our DFT code holds a lanthanide's 4f shell in the core, it uses pslibrary's PAW files with an added f projector. That projector was set by agreement with VASP, so a repeat in VASP isn't wholly independent.", "warnings": ["The 4f electrons of Gd are held in the core, as for a trivalent atom, by pslibrary's PAW files with an added f projector that was set by agreement with VASP.", "Nothing tests how far the two crystals would react in time, or whether this interface could be grown. Other faces, endings or oxygen contents can give very different values."], "caution": "Some of these results are doubtful; see the notes after them.", "substrate": {"formula": "GdAlO3", "space_group": "Pnma", "lattice_lengths_A": [5.278, 7.403, 5.214], "face": "(110)", "cells_in_the_ending": 1, "outer_planes_before_relaxing": "GdO₂, O at 0.5 Å, Al₂ at 1.2 Å, GdO₂ at 2.1 Å (the cut goes through a plane of Gd₂O₄, and leaves it partly filled, with GdO₂)", "on_the_relaxed_bare_face": "each element's outermost atom lies at a depth of 0.0 Å for O, 0.2 Å for Gd and 1.4 Å for Al", "hse06_gap_eV": 6.84, "r2scan_rvv10_gap_without_spin_orbit_coupling_eV": 5.81, "spin_orbit_coupling_included": true, "bare_ionisation_energy_eV": 7.42, "bare_electron_affinity_eV": 0.58}, "film": {"formula": "NbAu2", "space_group": "P6/mmm", "lattice_lengths_A": [4.65, 4.65, 2.733], "face": "(10-10)", "cells_in_the_ending": 1, "outer_planes_before_relaxing": "Nb, Au at 1.3 Å, Au at 2.7 Å", "on_the_relaxed_bare_face": "each element's outermost atom lies at a depth of 0.0 Å for Nb and 1.0 Å for Au", "note": "The lattice lengths are the unstrained crystal's, and the bare levels the strained film's.", "bare_work_function_eV": 4.22}, "fit": "4 cells of NbAu₂(10-10) on 1 of GdAlO₃(110), with [1-213] along [001], in 47.4 Å² and 126 atoms; the film is strained by −2.7% and −4.2% in the plane and +3.2% along its normal", "values": {"electron_barrier_eV": 2.38, "hole_barrier_eV": 4.46, "work_of_separation_J_per_m2": 2.64, "shortest_distance_across_A": 2.13, "interface_dipole_eV": 1.26}, "standard_errors": {"work_of_separation_J_per_m2": 0.05, "electron_barrier_eV": 0.08, "hole_barrier_eV": 0.08, "interface_dipole_eV": 0.14}, "definitions": {"electron_barrier_eV": "The substrate's conduction edge less the Fermi level.", "hole_barrier_eV": "The Fermi level less the substrate's valence edge.", "work_of_separation_J_per_m2": "The energy to part the interface into two relaxed slabs, with the film still strained.", "shortest_distance_across_A": "The shortest distance between an atom of the substrate and one of the film.", "interface_dipole_eV": "How far joining raises the film's levels against the substrate's, from where a common vacuum level puts them.", "standard_errors": "Rough allowances for tied endings, a field in a slab, charge in r²SCAN's bands or a semimetal's gap on the k-mesh. They aren't statistical, and leave out the method's own error."}, "search": ["the learned potential PET-MAD, with D3's dispersion, relaxed 96 placings of 6 pairs of endings, and has a work of separation of 2.62 J/m² for this one", "GdAlO₃ ends, before relaxing and in one cell of its face, in GdO₂, O at 0.5 Å, Al₂ at 1.2 Å, GdO₂ at 2.1 Å (the cut goes through a plane of Gd₂O₄, and leaves it partly filled, with GdO₂)", "NbAu₂ ends, before relaxing and in one cell of its face, in Nb, Au at 1.3 Å, Au at 2.7 Å", "the potential has no spin, and was given Y in place of Gd"], "other_endings": ["in the same DFT with GdAlO₃ ending in GdO₂, O at 0.4 Å, Al₂ at 1.1 Å, GdO₂ at 2.0 Å (the cut goes through a plane of Gd₂O₅, and leaves it partly filled, with GdO₂), which ranks 0.05 J/m² behind: electron barrier 2.53 eV, hole barrier 4.30 eV, dipole +0.97 eV and work of separation 2.54 J/m², with a bare ionisation energy of 7.55 eV for GdAlO₃ and Nb–O nearest across (its joined cell's furthest atom, of Au, moved 0.43 Å)", "in the same DFT with NbAu₂ ending in Au, Nb at 1.3 Å, Au at 2.7 Å, which ranks 1.03 J/m² behind: electron barrier 3.41 eV, hole barrier 3.43 eV, dipole +1.56 eV and work of separation 1.20 J/m², with a bare work function of 5.55 eV for NbAu₂ and Au–O nearest across (its joined cell's furthest atom, of Au, moved 1.79 Å; less sure, for a rearranged joined cell)", "another pair of endings ties with the first, in this ranking or in the potential's alone, so its values could have come first"], "bonding": "shortest distance across 2.13 Å (Nb–O, the film's atom first); contacts within 1.17 times their covalent radii and 0.7 Å of both atoms' shortest: Nb–O 12.7 per nm² at 2.13–2.29 Å, Nb–Al 4.2 per nm² at 2.74–2.90 Å, Au–Gd 4.2 per nm² at 3.07–3.13 Å", "structure": {"cell_A": [[5.214, 0.0, 0.0], [0.0, 9.092, 0.0], [0.0, 0.0, 46.08]], "symbols": "Gd O O O Al Al O Gd O O O O Gd O Al Al O Gd O O O O Gd O Al Al O Gd O O O O Gd O Al Al O Gd O O O O Gd O Al Al O Gd O O O O Gd O Al Al O Gd O O O O Gd O Al Al O Gd O O O O Gd O Al Al O Gd O O O O Gd O Al Al O O O Gd Au Au Nb Au Au Nb Au Au Nb Au Au Nb Au Au Nb Au Au Nb Au Au Nb Au Au Nb Au Au Nb Au Au Nb Au Au Nb Au Au Nb", "substrate_atoms": 90, "positions_from_the_learned_potential_A": [[2.77, 1.61, 7.3], [2.39, 8.6, 7.07], [4.97, 1.58, 7.47], [3.52, 3.74, 7.69], [5.06, 3.15, 8.47], [2.58, 7.73, 8.52], [1.56, 2.24, 9.08], [0.1, 0.33, 9.3], [0.46, 4.66, 9.28], [3.61, 6.56, 9.35], [1.08, 7.41, 9.42], [3.09, 0.09, 9.54], [2.66, 4.48, 9.55], [4.16, 2.47, 9.91], [2.62, 1.64, 10.57], [5.2, 6.16, 10.33], [1.11, 0.73, 11.24], [2.55, 7.78, 11.44], [2.18, 3.19, 11.51], [4.11, 5.03, 11.5], [1.48, 5.79, 11.56], [4.78, 7.62, 11.62], [5.18, 3.04, 11.81], [3.69, 0.99, 11.97], [5.2, 0.09, 12.63], [2.61, 4.66, 12.6], [1.49, 8.29, 13.37], [0.05, 6.28, 13.53], [0.4, 1.66, 13.64], [3.73, 3.53, 13.68], [1.12, 4.24, 13.72], [3.0, 6.11, 13.77], [2.66, 1.48, 13.88], [4.1, 8.56, 14.03], [2.61, 7.66, 14.78], [0.0, 3.11, 14.78], [1.12, 6.76, 15.52], [2.56, 4.75, 15.68], [2.21, 0.12, 15.78], [4.1, 1.99, 15.83], [1.49, 2.7, 15.87], [4.82, 4.57, 15.92], [5.16, 9.04, 16.03], [3.73, 7.03, 16.18], [0.0, 6.13, 16.93], [2.61, 1.58, 16.93], [1.49, 5.23, 17.67], [0.05, 3.21, 17.82], [0.4, 7.68, 17.93], [3.73, 0.46, 17.98], [1.12, 1.17, 18.02], [3.0, 3.04, 18.07], [2.66, 7.51, 18.18], [4.1, 5.5, 18.33], [2.61, 4.6, 19.07], [0.0, 0.05, 19.07], [1.12, 3.7, 19.82], [2.56, 1.68, 19.97], [2.21, 6.15, 20.08], [4.1, 8.02, 20.13], [1.49, 8.73, 20.17], [4.82, 1.51, 20.22], [5.16, 5.98, 20.32], [3.73, 3.96, 20.48], [0.01, 3.08, 21.21], [2.61, 7.59, 21.2], [1.5, 2.16, 21.98], [0.05, 0.13, 22.05], [0.43, 4.63, 22.2], [3.71, 6.47, 22.27], [1.1, 7.23, 22.31], [3.04, 9.06, 22.33], [2.66, 4.46, 22.45], [4.09, 2.45, 22.65], [2.63, 1.49, 23.3], [0.02, 6.06, 23.44], [1.17, 0.59, 24.07], [2.57, 7.67, 24.19], [2.15, 3.04, 24.56], [4.1, 4.87, 24.32], [1.61, 5.63, 24.35], [4.77, 7.52, 24.48], [5.12, 2.91, 24.6], [3.77, 0.82, 24.71], [0.07, 8.98, 25.33], [2.7, 4.69, 25.46], [1.56, 8.25, 26.28], [0.3, 1.39, 26.46], [3.88, 3.4, 26.49], [2.53, 1.52, 26.4], [0.08, 1.23, 39.01], [2.03, 2.39, 37.56], [4.64, 2.39, 36.22], [2.04, 2.38, 34.83], [3.99, 3.52, 33.44], [1.39, 3.51, 32.08], [0.04, 1.22, 30.74], [2.06, 2.4, 29.27], [4.77, 2.47, 28.23], [1.39, 8.05, 39.01], [3.34, 0.11, 37.56], [0.73, 0.11, 36.22], [3.34, 0.11, 34.83], [0.08, 1.25, 33.44], [2.68, 1.25, 32.08], [1.35, 8.03, 30.7], [3.29, 0.09, 29.08], [0.64, 0.04, 28.2], [2.69, 5.78, 39.01], [4.64, 6.93, 37.56], [2.03, 6.93, 36.22], [4.64, 6.93, 34.83], [1.38, 8.07, 33.44], [3.98, 8.07, 32.08], [2.72, 5.82, 30.73], [4.6, 6.91, 29.03], [2.04, 6.89, 27.94], [4.0, 3.51, 39.01], [0.73, 4.66, 37.56], [3.33, 4.66, 36.22], [0.73, 4.66, 34.83], [2.69, 5.8, 33.44], [0.09, 5.8, 32.1], [4.03, 3.55, 30.76], [0.75, 4.7, 29.17], [3.27, 4.67, 28.14]], "relaxed_positions_A": [[2.77, 1.61, 7.3], [2.39, 8.6, 7.07], [4.97, 1.58, 7.47], [3.52, 3.74, 7.69], [5.06, 3.15, 8.47], [2.58, 7.73, 8.52], [1.56, 2.24, 9.08], [0.1, 0.33, 9.3], [0.46, 4.66, 9.28], [3.61, 6.56, 9.35], [1.08, 7.41, 9.42], [3.09, 0.09, 9.54], [2.66, 4.48, 9.55], [4.16, 2.47, 9.91], [2.62, 1.64, 10.57], [5.2, 6.16, 10.33], [1.11, 0.73, 11.24], [2.55, 7.78, 11.44], [2.18, 3.19, 11.51], [4.11, 5.03, 11.5], [1.48, 5.79, 11.56], [4.78, 7.62, 11.62], [5.18, 3.04, 11.81], [3.69, 0.99, 11.97], [5.2, 0.09, 12.63], [2.61, 4.66, 12.6], [1.49, 8.29, 13.37], [0.05, 6.28, 13.53], [0.4, 1.66, 13.64], [3.73, 3.53, 13.68], [1.12, 4.24, 13.72], [3.0, 6.11, 13.77], [2.66, 1.48, 13.88], [4.1, 8.56, 14.03], [2.61, 7.66, 14.78], [0.0, 3.11, 14.78], [1.12, 6.76, 15.52], [2.56, 4.75, 15.68], [2.21, 0.12, 15.78], [4.1, 1.99, 15.83], [1.49, 2.7, 15.87], [4.82, 4.57, 15.92], [5.16, 9.04, 16.03], [3.73, 7.03, 16.18], [0.0, 6.13, 16.93], [2.61, 1.58, 16.93], [1.49, 5.23, 17.67], [0.05, 3.21, 17.82], [0.4, 7.68, 17.93], [3.73, 0.46, 17.98], [1.12, 1.17, 18.02], [3.0, 3.04, 18.07], [2.66, 7.51, 18.18], [4.1, 5.5, 18.33], [2.61, 4.6, 19.07], [0.0, 0.05, 19.07], [1.12, 3.7, 19.82], [2.56, 1.68, 19.97], [2.21, 6.15, 20.08], [4.1, 8.02, 20.13], [1.49, 8.73, 20.17], [4.82, 1.51, 20.22], [5.16, 5.98, 20.32], [3.73, 3.96, 20.48], [-0.0, 3.07, 21.22], [2.61, 7.61, 21.21], [1.47, 2.18, 22.0], [0.05, 0.11, 22.13], [0.39, 4.61, 22.24], [3.73, 6.51, 22.26], [1.14, 7.19, 22.31], [3.0, 9.08, 22.32], [2.65, 4.48, 22.47], [4.07, 2.46, 22.64], [2.63, 1.52, 23.32], [0.01, 6.08, 23.45], [1.21, 0.62, 24.13], [2.58, 7.67, 24.25], [2.2, 3.06, 24.55], [4.07, 4.95, 24.34], [1.56, 5.61, 24.39], [4.82, 7.6, 24.41], [5.14, 2.97, 24.6], [3.81, 0.85, 24.68], [0.06, 9.02, 25.37], [2.68, 4.7, 25.49], [1.53, 8.26, 26.33], [0.29, 1.48, 26.47], [3.88, 3.51, 26.53], [2.56, 1.49, 26.47], [0.08, 1.28, 39.07], [2.03, 2.44, 37.62], [4.63, 2.44, 36.29], [2.03, 2.44, 34.9], [3.98, 3.58, 33.51], [1.39, 3.58, 32.15], [0.04, 1.28, 30.8], [2.07, 2.47, 29.33], [4.78, 2.54, 28.24], [1.38, 8.1, 39.07], [3.33, 0.16, 37.62], [0.72, 0.17, 36.29], [3.33, 0.16, 34.9], [0.07, 1.3, 33.51], [2.67, 1.3, 32.13], [1.32, 8.09, 30.76], [3.27, 0.14, 29.2], [0.59, 0.09, 28.21], [2.69, 5.83, 39.07], [4.63, 6.98, 37.62], [2.03, 6.98, 36.29], [4.64, 6.98, 34.9], [1.38, 8.12, 33.51], [3.98, 8.12, 32.15], [2.71, 5.87, 30.79], [4.57, 6.95, 29.08], [2.02, 6.97, 28.0], [3.99, 3.56, 39.07], [0.72, 4.71, 37.62], [3.33, 4.71, 36.29], [0.73, 4.71, 34.9], [2.68, 5.85, 33.51], [0.08, 5.85, 32.14], [4.03, 3.6, 30.82], [0.76, 4.77, 29.24], [3.28, 4.73, 28.17]], "largest_force_eV_per_A": 0.029}, "notes_on_the_results": {"warnings": ["GdAlO₃'s bare levels, and so the dipole, are those of its partly filled plane, and may be far from a real surface's. So may the line-up, where the crystals hardly bond."]}, "run_times": ["structure search with the learned potential PET-MAD and D3 (126 atoms): 503 s on 16 vCPUs (AMD EPYC).", "r²SCAN+rVV10 potentials and edges of a bulk crystal in our DFT code (20 atoms): 5 s on 16 vCPUs (AMD EPYC).", "HSE06 band edges of a bulk crystal in our DFT code (20 atoms): 28 s on 16 vCPUs (AMD EPYC).", "r²SCAN+rVV10 relaxation of a slab in our DFT code, 5 runs (90 to 126 atoms): 166 to 2,166 s each on 16 vCPUs (AMD EPYC, Intel Xeon).", "r²SCAN+rVV10 single point of a slab in our DFT code, 5 runs (90 to 126 atoms): 152 to 1,176 s each on 16 vCPUs (AMD EPYC, Intel Xeon).", "r²SCAN+rVV10 relaxation of a slab in our DFT code, 2 runs (36 atoms): 40 to 43 s each on 16 vCPUs (AMD EPYC).", "r²SCAN+rVV10 single point of a slab in our DFT code, 2 runs (36 atoms): 34 to 58 s each on 16 vCPUs (AMD EPYC)."]}